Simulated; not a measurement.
{"reaction": "Pt(MeCp)(CH3)3 + BH3 → PtH(MeCp)(CH3)2 + BH2CH3", "what": "Exchange of ligands in the gas: CH3 on Pt changes places with H on the B of BH3.", "abbreviations": {"MeCp": "methylcyclopentadienyl, C6H7"}, "about": "One reaction of two uncharged molecules in the gas. The first is a precursor for atomic layer or chemical vapour deposition, a fragment of one or the product of its earlier exchanges, and the other a co-reactant, etchant, by-product or radical that it may meet. Such reactions run where doses overlap, and are only analogues of those on a surface. The reaction was listed by rule, so the same pair may react faster in another way, and its molecules may never have been made. Each is taken as a monomer, though some, such as BH3 and many of Al's, dimerise. Formulas show which atoms are joined, and no multiple bonds.", "method": {"program": "PySCF 2.15.1, in Gaussian basis sets with density fitting. Elements beyond Kr have scalar-relativistic core potentials, and lighter ones no relativity.", "search": "The learned potential OrbMol-v2 searched each molecule's shapes, conformers and spins. It sought the path from random guesses with the bonds half made, and by drawing the free molecules together, and followed each saddle down on both sides. Isomers of one complex are taken to interconvert freely.", "structures": "The lowest few forms of each molecule and the lowest path's saddles were relaxed in ωB97X-D3(BJ), in def2-TZVP with def2-SVP on C and H. So were that path's intermediates, and the reactants' complex and the deepest one where the potential binds them by over 34 kJ/mol, in one whole spin. That functional also gave the harmonic vibrations (by finite differences), the dipoles, the Mayer bond orders and the Hirshfeld charges, whose free atoms are spherical, spin-restricted Hartree–Fock ones.", "energies": "Single points on those structures in def2-TZVPD, with no counterpoise correction. ωB97M-V is the main method, and each molecule has the spin that is lowest in it. Open shells are unrestricted, and so is a singlet saddle, pair's complex or molecule with a partly filled d shell, where ωB97X-D3(BJ) finds that lower. Those states were tested for stability only in that functional, from which the others start. The d⁰ molecules of Cr, Ru and Os were tested too, unless a doubt says otherwise, but are taken as open shells only where all four functionals prefer that by 8 kJ/mol or more, since exact exchange favours it. Other singlet molecules are restricted and untested. r²SCAN has no exact exchange, and usually puts barriers too low. Spin–orbit coupling is left out, but for the levels of free O, OH and halogen atoms, which are from separate first-order PBE0 runs in our DFT code.", "thermal_terms": "Ideal gases at 1 bar, of rigid rotors with unscaled harmonic vibrations, each in one conformer. The entropy of modes under about 100 cm⁻¹ is damped by Grimme's formula. All the methods share these terms.", "rates": "Transition-state theory from the free reactants over each saddle, with Eckart's tunnelling. That is in series with their meeting, as hard spheres 5 Å across, and with the products' parting, by detailed balance with such a meeting (or for a single product, with its falling apart at kT/h). They're forward rates, in the limit of high pressure, with any complex in a steady state. An error of 10 kJ/mol changes one eightfold at 300 °C. The shared entropies' error can be tenfold too, and isn't in the spread."}, "known_errors": ["Against measurements on small molecules, ωB97M-V missed three of our five marks. Its reaction enthalpies are off by 7 kJ/mol on average (8%) in 27 cases with no transition metal, which passed, and by 20 (24%) in 14 with one, which missed. Its 16 rates of abstraction are off threefold on average, which passed. Its 12 other rates are off twentyfold, and their changes between like cases by 106%, which missed. The worst are its only two of transition metals: Ti(NMe2)4 with NH3 is ten million times too slow, for no known reason, and Fe(CO)4 with H2, which changes spin, 20,000 times too fast. Its 20 activation energies are off by 7 kJ/mol (42%), which missed. In that order CCSD(T), which lacks that Ti case, is off by 6%, 16%, elevenfold, eightfold and 21%. Four more cases have no calculated rate. Nearly all the rates are of silanes and germanes, and none is of Mo, W, Ru, Rh or Ir, nor of an exchange between centres, a silylation, an addition to an oxo or a transfer of O.", "In 47 random cases with a rate, most of them small, a separate search from other random starts gave one over ten times higher in 1 (2%), by 300,000 times, and over ten times lower in 2.", "DFT refines only the potential's lowest saddle for a stage, unless that fails. "], "molecules": {"Pt(MeCp)(CH3)3": {"spin": "singlet", "reacting_bonds": ["Pt–C 2.05 Å, order 0.95"], "charges_e": ["Pt +0.49"], "dipole_D": 1.75, "symmetry_number": 1}, "BH3": {"spin": "singlet", "reacting_bonds": ["B–H 1.20 Å, order 0.98"], "charges_e": ["B +0.18"], "dipole_D": 0.0, "symmetry_number": 6}, "PtH(MeCp)(CH3)2": {"spin": "singlet", "reacting_bonds": ["Pt–H 1.54 Å, order 0.87"], "charges_e": ["Pt +0.41"], "dipole_D": 1.85, "symmetry_number": 1}, "BH2CH3": {"spin": "singlet", "reacting_bonds": ["B–C 1.56 Å, order 1.16"], "charges_e": ["B +0.18"], "dipole_D": 0.71, "symmetry_number": 1}}, "reaction_enthalpy_at_298_K_kJ_mol": {"ωB97M-V": -71.5, "PW6B95-D3(BJ)": -70.0, "PBE0-D3(BJ)": -74.0, "r²SCAN-D4": -72.2, "range": "4.0 kJ/mol, 6% of their mean size", "signs": "agree"}, "of_which_zero_point_kJ_mol": 3.6, "reaction_entropy_at_298_K_J_mol_K": 28.8, "ωB97M-V_reaction_free_energy_at_1_bar_kJ_mol": {"100 °C": -82.5, "200 °C": -85.8, "300 °C": -89.1, "400 °C": -92.5}, "paths": [{"whole_spin": "singlet", "tries": 224, "path": "The lowest found. A lower one may exist.", "stages": [{"imaginary_mode_cm-1": "203i", "enthalpy_over_the_free_reactants_at_298_K_kJ_mol": {"ωB97M-V": 63.1, "PW6B95-D3(BJ)": 53.2, "PBE0-D3(BJ)": 45.5, "r²SCAN-D4": 41.4, "range": "21.7 kJ/mol, 43% of their mean size", "signs": "agree"}, "of_which_zero_point_kJ_mol": 11.5, "entropy_at_298_K_J_mol_K": -158.2, "parting": ["Pt–C 2.07 Å, order 0.79", "B–H 1.22 Å, order 0.82"], "forming": ["Pt–H 2.11 Å, order 0.12", "B–C 2.19 Å, order 0.29"], "other_bonds_between_the_two": ["H–B 1.59 Å, order 0.21"], "charge_on_the_first_reactants_atoms_e": 0.18, "structure_Å": "Pt 0.00 0.00 0.00; C -1.99 0.15 -0.37; H -2.19 1.01 -1.01; H -2.53 0.27 0.58; H -2.33 -0.77 -0.87; C 0.32 0.23 -2.03; H 0.19 -0.72 -2.56; H 1.31 0.64 -2.40; H -0.35 1.00 -2.44; C -0.02 2.04 0.17; H 0.94 2.34 0.63; H -0.12 2.54 -0.80; H -0.84 2.35 0.82; C 2.22 0.10 3.03; H 2.17 1.13 2.64; H 3.27 -0.24 2.96; H 1.94 0.13 4.09; C 1.31 -0.81 2.25; C 1.68 -1.84 1.40; H 2.70 -2.12 1.16; C 0.49 -2.37 0.77; H 0.46 -3.21 0.07; C -0.62 -1.74 1.35; H -1.67 -2.01 1.19; C -0.14 -0.66 2.16; H -0.75 -0.06 2.84; B 2.37 0.33 -1.25; H 2.77 -0.70 -1.71; H 2.08 0.33 -0.07; H 2.83 1.37 -1.63"}], "lowest_complexes_found": [{"what": "the products' complex", "enthalpy_over_the_free_reactants_at_298_K_kJ_mol": {"ωB97M-V": -86.5, "PW6B95-D3(BJ)": -90.8, "PBE0-D3(BJ)": -100.6, "r²SCAN-D4": -97.4, "range": "14.1 kJ/mol, 15% of their mean size", "signs": "agree"}, "entropy_at_298_K_J_mol_K": -144.4, "parting": ["Pt–C 3.71 Å, order 0.00", "B–H 1.60 Å, order 0.21"], "forming": ["Pt–H 1.58 Å, order 0.65", "B–C 1.59 Å, order 1.12"], "other_bonds_between_the_two": ["Pt–B 2.74 Å, order 0.17"], "charge_on_the_first_reactants_atoms_e": 0.2}]}], "rates": {"°C": [100, 200, 300, 400], "log10_rate_constant_cm3_per_molecule_and_s": {"ωB97M-V": [-23.5, -21.4, -20.0, -19.0], "PW6B95-D3(BJ)": [-22.1, -20.3, -19.1, -18.3], "PBE0-D3(BJ)": [-21.0, -19.5, -18.4, -17.7], "r²SCAN-D4": [-20.4, -19.0, -18.1, -17.4], "range": [3.1, 2.4, 1.9, 1.6]}, "ωB97M-V_log10_chance_per_collision": [-14.3, -12.2, -10.9, -10.0], "ωB97M-V_limited_at_300_°C_by": "a saddle", "ωB97M-V_tunnelling_factor_at_the_highest_saddle": [1.0, 1.0, 1.0, 1.0]}, "run_times": ["search over shapes, conformers and spins, with the learned potential OrbMol-v2 (26 atoms): 144 s on 16 vCPUs (AMD EPYC).", "ωB97X-D3(BJ) relaxations and vibrations, and single points in four functionals, in PySCF, 2 runs (23 to 26 atoms): 1,893 to 2,424 s each on 8 vCPUs (Intel Xeon).", "search over shapes, conformers and spins, with the learned potential OrbMol-v2, 3 runs (4 to 23 atoms): 12 to 124 s each on 4 vCPUs (AMD EPYC, Intel Xeon).", "ωB97X-D3(BJ) relaxations and vibrations, and single points in four functionals, in PySCF, 2 runs (4 to 7 atoms): 14 to 70 s each on 4 vCPUs (AMD EPYC, Intel Xeon).", "search for a reaction's path, with the learned potential OrbMol-v2, 2 runs (30 atoms): 1,970 to 2,159 s each on 16 vCPUs (AMD EPYC).", "ωB97X-D3(BJ) saddle search and vibrations, and single points in four functionals, in PySCF (30 atoms): 3,831 s on 8 vCPUs (AMD EPYC).", "ωB97X-D3(BJ) relaxation of a complex, its vibrations, and single points in four functionals, in PySCF (30 atoms): 3,911 s on 8 vCPUs (AMD EPYC)."]}